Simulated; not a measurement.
{"formula": "Cs2CoVSe4", "space_group": "Fddd", "property": "altermagnetism and spin splitting", "method": {"name": "r²SCAN+rVV10", "program": "dft", "known_error": "Its classing of a given order agreed with a second analysis for all 137 antiferromagnets in our tests, so it is as sure as the calculated order and structure."}, "notes": ["These values belong to the calculated collinear order, which may well not be the real one, and another order would have others.", "The remaining notes are on the crystal's structure and ground state.", "r²SCAN's large moments can open a gap in a chalcogenide or pnictide of Fe, Co or Ni that is really a metal, as FeSe is, though a real gap may also be over twice as wide.", "r²SCAN+rVV10 can choose the wrong magnetic order, or give one to a crystal that really has none."], "caution": "The crystal's structure or ground state is in some doubt; see the notes after the results.", "values": {"is_altermagnet": false, "largest_spin_moment_within_a_sphere_μB": 2.01}, "structure": {"origin_choice": 2, "cell": {"a": 5.646, "b": 14.284, "c": 25.046}, "sites": [["Cs", "16g", 0.125, 0.125, 0.447], ["Co", "8a", 0.125, 0.125, 0.125], ["V", "8b", 0.125, 0.125, 0.625], ["Se", "32h", 0.1174, 0.2825, 0.9276]], "relaxed_in": "r²SCAN+rVV10", "starting_structure": "a guess, made by putting other elements into another crystal's structure, and relaxing or resizing it with learned potentials"}, "ground_state": {"method": "r²SCAN+rVV10", "program": "dft", "energy_above_hull_meV_per_atom": 0, "magnetic_order": "antiferromagnetic", "kind_of_order_is_decided_in_this_method": false}, "notes_on_the_results": {"notes": ["In the calculated order, spins are parallel out to 5.65 Å, and opposed in half of the Co–Co pairs at 7.35 Å and in all at 7.68 Å. The real crystal's pattern can be another.", "It isn't an altermagnet, since a translation takes one spin's atoms to the other's, which makes the two spins' bands the same at every k-point. None of the orders that were searched is one.", "The remaining notes are on the crystal's structure and ground state.", "The magnetic order is undecided, since the lowest states are too close to rank with confidence.", "In its magnetic order, a distortion strains the crystal by up to 1.3% and shifts atoms by up to 0.08 Å, which is averaged out in the structure that is given."]}}